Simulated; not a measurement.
{"formula": "Sc6BiP4", "space_group": "Cmcm", "property": "Bader charges", "method": {"name": "r²SCAN, with Bader's analysis of the density", "program": "our DFT code", "known_error": "In our tests on over 100 crystals, our DFT code's and VASP's mean charges of an element differed by 0.01 e in the median, and by about 0.3 e at most, in perchlorates, where our DFT code's match a calculation with all the electrons."}, "notes": ["Sites are numbered by element in the order of the structure's list, and are given only where an element's atoms differ by 0.05 e or more.", "A Bader charge is not an oxidation state: in a salt it's usually smaller, and in an alloy it also counts how the atoms share the space.", "Our own script averages the atoms' charges, and gives any maximum of the density on a bond between two like atoms of a non-metal or metalloid to those atoms.", "Electrons between the atoms, as in an electride, count as an atom's unless the density has a maximum there.", "The values leave out spin–orbit coupling."], "values": {"mean_charges_e": {"Sc": 1.54, "Bi": -1.71, "P": -1.89}, "charges_of_unlike_sites_e": {"Sc1": 1.68, "Sc2": 1.42, "Sc3": 1.67, "Sc4": 1.41, "P1": -1.93, "P2": -1.84}, "mean_basin_volumes_Å3": {"Sc": 12.4, "Bi": 41.6, "P": 28.2}}, "structure": {"cell": {"a": 3.842, "b": 12.404, "c": 19.187}, "sites": [["Sc", "4a", 0, 0, 0], ["Sc", "4c", 0, 0.1547, 0.25], ["Sc", "8f", 0, 0.272, 0.58], ["Sc", "8f", 0, 0.4656, 0.1583], ["Bi", "4c", 0, 0.837, 0.25], ["P", "8f", 0, 0.0954, 0.1229], ["P", "8f", 0, 0.3634, 0.043]], "relaxed_in": "r²SCAN", "starting_structure": "a guess, made by putting other elements into another crystal's structure, and relaxing or resizing it with learned potentials"}, "ground_state": {"method": "r²SCAN", "program": "our DFT code", "energy_above_hull_meV_per_atom": 0, "magnetic_order": "none"}, "run_times": {"this_property": ["Our DFT code, r²SCAN single point with Bader charges (22 atoms, 216 k-points): 23 s on 16 vCPUs (AMD EPYC)."]}}